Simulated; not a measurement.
{"formula": "Ba3SrRhO6", "space_group": "R-3c", "property": "infrared spectrum", "method": {"name": "PBEsol+U (U = 3.5 eV on Rh), from the harmonic vibrations at Γ and the Born charges", "program": "dft", "known_error": "In our tests of r²SCAN on 200 measured infrared and Raman lines of 41 crystals, half of the frequencies were within 1.6% and nine in ten within 7%, soft ones worst, but no intensity was compared with a measurement; none of those tests was on a magnet or was in PBEsol+U."}, "notes": ["By symmetry, the optical modes are 4A1g + 10Eg, seen in Raman spectra alone; 6A2u + 11Eu, seen in infrared spectra alone; and 5A1u + 6A2g, seen in neither.", "Only a few kinds of bond are examined in naming a mode's motion, so it may also stretch others.", "The magnetic order has less symmetry than the atoms, and the modes are averaged over its domains, so any splitting that it causes is left out.", "The lines are at their harmonic, transverse frequencies. Stability away from Γ wasn't calculated. Intensities are areas, averaged over directions and for a mole of the formula as it's written. A relative one has the largest as 100, and is null where symmetry forbids the line. Brackets give the direction of the field that is absorbed. Only the main shares of the kinetic energy are given.", "The remaining notes are on the crystal's structure and ground state.", "r²SCAN can choose the wrong magnetic order, or give one to a crystal that really has none."], "caution": "Some of these results are doubtful; see the notes after them.", "structure": {"cell": {"a": 10.25, "c": 12.113}, "sites": [["Ba", "18e", 0.3651, 0, 0.25], ["Sr", "6a", 0, 0, 0.25], ["Rh", "6b", 0, 0, 0], ["O", "36f", 0.02, 0.172, 0.4002]], "relaxed_in": "r²SCAN", "starting_structure": "a guess, made by putting other elements into another crystal's structure, and relaxing or resizing it with learned potentials"}, "values": {"infrared_active_lines": 17, "strongest_line_cm-1": null}, "ground_state": {"method": "r²SCAN", "program": "dft", "energy_above_hull_meV_per_atom": 0, "magnetic_order": "ferromagnetic", "kind_of_order_is_decided_in_this_method": false}, "notes_on_the_results": {"notes": ["Those differ slightly, which adds to the error of any difference between the runs, and can by itself fail a check.", "In r²SCAN the gap is under 0.3 eV, so the crystal was relaxed again in PBEsol+U, with a U of 3.5 eV on Rh. These results are for that crystal, and the structure that is given is the one from which it began. The new cell is 2.9% smaller, and its gap on the k-mesh is 0.24 eV. In PBEsol+U the least direct gap is only 0.24 eV, under our limit of 0.3 eV, below which the response to a field may not be converged. So the spectrum's numbers are only as calculated, and none but the number of lines counts as a value.", "The Born charges, as means over directions and each element's atoms, are 2.89 for Ba, 2.47 for Sr, 3.12 for Rh and −2.38 for O. A line's dipole needn't follow from the mean Born charges, since their principal values run from 2.18 to 3.70 for Ba, from 1.60 to 4.19 for Sr and from −3.46 to −1.82 for O.", "The remaining notes are on the crystal's structure and ground state.", "The magnetic order is undecided, since the lowest states are too close to rank with confidence.", "A distortion to a lower symmetry strains the crystal by up to 0.6% and shifts atoms by up to 0.04 Å, which is averaged out in the structure that is given.", "Without a U, the gap in r²SCAN of a compound with moments on an open d shell can be several times too narrow.", "The ground state leaves out spin–orbit coupling, which is strong on Rh, and can change or remove the moments, and with them the order and any gap."]}, "run_times": {"this_property": ["PBEsol+U single point, 9 runs (22 atoms, spin-polarised): from 12 s (16 k-points, light settings) to 42 s (32 k-points) on 4 vCPUs (AMD EPYC), summing to 3.5 min.", "PBEsol+U single point (22 atoms, 128 k-points, spin-polarised): 22 s on 16 vCPUs (AMD EPYC).", "PBEsol+U search for the lowest filling of the orbitals, 2 runs (22 atoms, 8 k-points, spin-polarised, light settings): 17 s to 3.5 min each on 4 vCPUs (AMD EPYC).", "PBEsol+U single point (22 atoms, 32 k-points, spin-polarised): 58 s on 4 vCPUs (AMD EPYC).", "PBEsol+U relaxation, 2 runs (22 atoms, spin-polarised): 25 s (108 k-points, 2 steps) and 28 s (48 k-points, 8 steps) on 16 vCPUs (AMD EPYC).", "PBEsol+U single point with band energies, 2 runs (22 atoms, 108 k-points, spin-polarised): 17 s (bands at 5 k-points) and 38 s (bands at 114 k-points) on 16 vCPUs (AMD EPYC).", "PBEsol+U DFPT Γ-point phonons, permittivity and Born charges with their ground state (22 atoms, 108 k-points, further k-points of its own for the field's response, spin-polarised): 8.4 min on 16 vCPUs (AMD EPYC).", "Together these used 3.4 vCPU-hours."]}}